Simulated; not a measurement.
{"reaction": "Ir(cod)Cp + OH → Ir(cyclo[CH2CH2CHCHCH2CHCHCH])Cp + H2O", "what": "Abstraction in the gas: OH takes H from C.", "abbreviations": {"cod": "1,5-cyclooctadiene, C8H12", "Cp": "cyclopentadienyl, C5H5"}, "about": "One reaction of two uncharged molecules in the gas. The first is a precursor for atomic layer or chemical vapour deposition, a fragment of one or the product of its earlier exchanges, and the other a co-reactant, etchant, by-product or radical that it may meet. Such reactions run where doses overlap, and are only analogues of those on a surface. The reaction was listed by rule, so the same pair may react faster in another way, and its molecules may never have been made. Each is taken as a monomer, though some, such as BH3 and many of Al's, dimerise. Formulas show which atoms are joined, and no multiple bonds.", "method": {"program": "PySCF 2.15.1, in Gaussian basis sets with density fitting. Elements beyond Kr have scalar-relativistic core potentials, and lighter ones no relativity.", "search": "The learned potential OrbMol-v2 searched each molecule's shapes, conformers and spins. It sought the path from random guesses with the bonds half made, and by drawing the free molecules together, and followed each saddle down on both sides. Isomers of one complex are taken to interconvert freely.", "structures": "The lowest few forms of each molecule and the lowest path's saddles were relaxed in ωB97X-D3(BJ), in def2-TZVP with def2-SVP on C and H. So were that path's intermediates, and the reactants' complex and the deepest one where the potential binds them by over 34 kJ/mol, in one whole spin. That functional also gave the harmonic vibrations (by finite differences), the dipoles, the Mayer bond orders and the Hirshfeld charges, whose free atoms are spherical, spin-restricted Hartree–Fock ones.", "energies": "Single points on those structures in def2-TZVPD, with no counterpoise correction. ωB97M-V is the main method, and each molecule has the spin that is lowest in it. Open shells are unrestricted, and so is a singlet saddle, pair's complex or molecule with a partly filled d shell, where ωB97X-D3(BJ) finds that lower. Those states were tested for stability only in that functional, from which the others start. The d⁰ molecules of Cr, Ru and Os were tested too, unless a doubt says otherwise, but are taken as open shells only where all four functionals prefer that by 8 kJ/mol or more, since exact exchange favours it. Other singlet molecules are restricted and untested. r²SCAN has no exact exchange, and usually puts barriers too low. Spin–orbit coupling is left out, but for the levels of free O, OH and halogen atoms, which are from separate first-order PBE0 runs in our DFT code.", "thermal_terms": "Ideal gases at 1 bar, of rigid rotors with unscaled harmonic vibrations, each in one conformer. The entropy of modes under about 100 cm⁻¹ is damped by Grimme's formula. All the methods share these terms.", "rates": "Transition-state theory from the free reactants over each saddle, with Eckart's tunnelling. That is in series with their meeting, as hard spheres 5 Å across, and with the products' parting, by detailed balance with such a meeting (or for a single product, with its falling apart at kT/h). They're forward rates, in the limit of high pressure, with any complex in a steady state. An error of 10 kJ/mol changes one eightfold at 300 °C. The shared entropies' error can be tenfold too, and isn't in the spread."}, "known_errors": ["Against measurements on small molecules, ωB97M-V missed three of our five marks. Its reaction enthalpies are off by 7 kJ/mol on average (8%) in 27 cases with no transition metal, which passed, and by 20 (24%) in 14 with one, which missed. Its 16 rates of abstraction are off threefold on average, which passed. Its 12 other rates are off twentyfold, and their changes between like cases by 106%, which missed. The worst are its only two of transition metals: Ti(NMe2)4 with NH3 is ten million times too slow, for no known reason, and Fe(CO)4 with H2, which changes spin, 20,000 times too fast. Its 20 activation energies are off by 7 kJ/mol (42%), which missed. In that order CCSD(T), which lacks that Ti case, is off by 6%, 16%, elevenfold, eightfold and 21%. Four more cases have no calculated rate. Nearly all the rates are of silanes and germanes, and none is of Mo, W, Ru, Rh or Ir, nor of an exchange between centres, a silylation, an addition to an oxo or a transfer of O.", "In 47 random cases with a rate, most of them small, a separate search from other random starts gave one over ten times higher in 1 (2%), by 300,000 times, and over ten times lower in 2.", "DFT refines only the potential's lowest saddle for a stage, unless that fails. "], "molecules": {"Ir(cod)Cp": {"spin": "singlet", "reacting_bonds": ["C–H 1.10 Å, order 0.93"], "charges_e": ["Ir +0.19", "C -0.08"], "dipole_D": 0.89, "symmetry_number": 1}, "OH": {"spin": "doublet", "dipole_D": 1.75, "symmetry_number": 1}, "Ir(cyclo[CH2CH2CHCHCH2CHCHCH])Cp": {"spin": "doublet", "charges_e": ["Ir +0.19"], "dipole_D": 1.19, "symmetry_number": 1}, "H2O": {"spin": "singlet", "reacting_bonds": ["O–H 0.96 Å, order 1.00"], "dipole_D": 2.05, "symmetry_number": 2}}, "reaction_enthalpy_at_298_K_kJ_mol": {"ωB97M-V": -105.2, "PW6B95-D3(BJ)": -111.2, "PBE0-D3(BJ)": -109.9, "r²SCAN-D4": -117.9, "range": "12.7 kJ/mol, 11% of their mean size", "signs": "agree"}, "of_which_zero_point_kJ_mol": -4.6, "reaction_entropy_at_298_K_J_mol_K": 17.3, "ωB97M-V_reaction_free_energy_at_1_bar_kJ_mol": {"100 °C": -111.7, "200 °C": -113.6, "300 °C": -115.6, "400 °C": -117.7}, "paths": [{"whole_spin": "doublet", "tries": 224, "path": "The lowest found. A lower one may exist.", "stages": [{"saddle_between": "the reactants' complex and the products' complex, by descents on the potential, whose saddle is like this one", "imaginary_mode_cm-1": "649i", "enthalpy_over_the_free_reactants_at_298_K_kJ_mol": {"ωB97M-V": -19.7, "PW6B95-D3(BJ)": -28.9, "PBE0-D3(BJ)": -32.9, "r²SCAN-D4": -46.1, "range": "26.4 kJ/mol, 83% of their mean size", "signs": "agree"}, "of_which_zero_point_kJ_mol": -1.5, "entropy_at_298_K_J_mol_K": -143.6, "parting": ["C–H 1.18 Å, order 0.74"], "forming": ["O–H 1.43 Å, order 0.28"], "charge_on_the_first_reactants_atoms_e": 0.13, "spin_on_them": 0.31, "structure_Å": "Ir 0.00 0.00 0.00; C -0.16 -0.77 -1.95; H 0.76 -1.26 -2.27; C -0.15 0.68 -1.99; H 0.79 1.13 -2.32; C -1.40 1.51 -2.30; H -2.07 0.94 -2.97; H -1.10 2.40 -2.87; C -2.12 1.93 -1.02; H -3.21 2.06 -1.18; H -1.74 2.91 -0.69; C -1.87 0.95 0.12; H -2.03 1.37 1.11; C -2.06 -0.48 0.00; H -2.34 -1.00 0.92; C -2.57 -1.14 -1.28; H -3.21 -0.44 -1.84; H -3.21 -1.99 -1.02; C -1.40 -1.61 -2.12; H -1.65 -1.83 -3.18; H -1.09 -2.67 -1.69; C 0.93 -1.12 1.76; H 0.51 -2.02 2.22; C 1.88 -1.09 0.70; H 2.30 -1.95 0.19; C 2.18 0.29 0.41; H 2.88 0.64 -0.34; C 1.43 1.11 1.31; H 1.48 2.20 1.38; C 0.62 0.24 2.11; H -0.06 0.54 2.90; O -0.61 -3.52 -0.65; H -0.37 -2.76 -0.10"}], "lowest_complexes_found": [{"what": "the reactants' complex", "enthalpy_over_the_free_reactants_at_298_K_kJ_mol": {"ωB97M-V": -54.4, "PW6B95-D3(BJ)": -56.9, "PBE0-D3(BJ)": -50.5, "r²SCAN-D4": -74.9, "range": "24.4 kJ/mol, 41% of their mean size", "signs": "agree"}, "entropy_at_298_K_J_mol_K": -137.6, "parting": ["C–H 1.10 Å, order 0.93"], "forming": ["O–H 2.65 Å, order 0.00"], "other_bonds_between_the_two": ["Ir–O 2.22 Å, order 0.69"], "charge_on_the_first_reactants_atoms_e": 0.33, "spin_on_them": 0.77}]}], "rates": {"°C": [100, 200, 300, 400], "log10_rate_constant_cm3_per_molecule_and_s": {"ωB97M-V": [-11.2, -11.6, -11.9, -12.1], "PW6B95-D3(BJ)": [-10.0, -10.6, -11.1, -11.3], "PBE0-D3(BJ)": [-9.6, -10.2, -10.7, -11.0], "r²SCAN-D4": [-9.3, -9.3, -9.7, -10.1], "range": [1.9, 2.3, 2.2, 2.0]}, "ωB97M-V_log10_chance_per_collision": [-1.9, -2.4, -2.7, -2.9], "ωB97M-V_limited_at_300_°C_by": "a saddle", "ωB97M-V_tunnelling_factor_at_the_highest_saddle": [1.0, 1.0, 1.0, 1.0]}, "doubts": ["Some of these results are doubtful; see the notes after them."], "notes_on_the_results": {"doubts": ["Its highest saddle lies below the free reactants in electronic energy, where transition-state theory overstates the rate. No barrier was sought on the way into the complex before it."]}, "run_times": ["search over shapes, conformers and spins, with the learned potential OrbMol-v2, 2 runs (30 to 31 atoms): 203 to 260 s each on 16 vCPUs (AMD EPYC).", "ωB97X-D3(BJ) relaxations and vibrations, and single points in four functionals, in PySCF, 2 runs (30 to 31 atoms): 3,914 to 6,244 s each on 16 vCPUs (AMD EPYC, Intel Xeon).", "search over shapes, conformers and spins, with the learned potential OrbMol-v2, 2 runs (2 to 3 atoms): 9 to 13 s each on 4 vCPUs (Intel Xeon).", "ωB97X-D3(BJ) relaxations and vibrations, and single points in four functionals, in PySCF, 2 runs (2 to 3 atoms): 7 to 18 s each on 4 vCPUs (AMD EPYC).", "search for a reaction's path, with the learned potential OrbMol-v2, 2 runs (33 atoms): 1,213 to 1,749 s each on 16 vCPUs (AMD EPYC, Intel Xeon).", "ωB97X-D3(BJ) saddle search and vibrations, and single points in four functionals, in PySCF (33 atoms): 9,586 s on 16 vCPUs (Intel Xeon).", "ωB97X-D3(BJ) relaxation of a complex, its vibrations, and single points in four functionals, in PySCF (33 atoms): 6,554 s on 16 vCPUs (AMD EPYC)."]}